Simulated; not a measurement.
{"subject": "Diffusion of Ti's own atoms along the (10-12)[1-210] symmetric tilt boundary of Ti (hcp)", "series": ["Solutes and the host's own atoms diffusing along the (10-12)[1-210] symmetric tilt boundary of Ti (hcp), in which the moving element changes", "Diffusion of the host's own atoms along grain boundaries of Ti (hcp), in which the boundary changes", "Diffusion of the host's own atoms along the (10-12)[1-210] symmetric tilt boundary of metals, in which the host changes"], "method": "Plane-wave PAW r²SCAN, at a cutoff of 360 eV, with no spin–orbit coupling, zero-point energy, tunnelling or entropy. The periodic cell has 128 sites and one defect, 9.0 Å from its images. Its size is fixed, as are the atoms at its second boundary, 13.7 Å away. The perfect crystal's cell has 96 sites, and meshes that are about as dense. A learned potential proposed the defect's forms and the hops between them, some of several atoms at once, within about 4.5 Å of the boundary. An optimiser of ours then relaxed on r²SCAN's forces the forms that might be lowest, and the forms and saddles of the lowest routes, aiming at 0.03 eV/Å, on 4 k-points and with a Gaussian smearing of 0.25 eV. Those runs had no spin. Each relaxed hop was traced from end to end, in steps that move no atom by more than about 1 Å, so a short one may have no points but its ends and its top. No frequencies were calculated. Each energy is a single point on 24 k-points, with a search for lower electronic states, extrapolated from a smearing of 0.15 eV. There the program solves a few k-points and interpolates to the rest, and the search's trials take a coarser mesh. The other methods are such single points on r²SCAN's deciding structures, on 24 k-points, scaled to their own volume of Ti: PBEsol (330 eV, lengths × 0.9884) and RPBE (330 eV, lengths × 1.0113). Lengths, charges and moments are r²SCAN's. A route is a chain of hops that carries the defect on without end, at least partly along the named direction, and its migration barrier is its highest point over that defect's lowest form. An activation energy adds the cost of forming that defect, with the host's atoms taken from or given to the perfect crystal.", "known_errors": "In random cases without a gap, a second search, twice as hard and on another potential, changed the easiest direction's value by 0.03 eV on average (2% of the mean value), and by over 0.1 eV in 4 of 32, and the other direction's by 0.02 eV on average (1% of the mean value), and by over 0.1 eV in 3 of 32. In tests, mostly of metals' grain boundaries, a new search in a cell of about twice the area changed the easiest direction's value by 0.15 eV on average (8% of the mean value), and by over 0.1 eV in 7 of 12, and the other direction's by 0.13 eV on average (6% of the mean value), and by over 0.1 eV in 3 of 11. One ordered boundary or interface at 0 K isn't a real one, which is more disordered and has many routes.", "lab_check": "This sort missed its lab check, of activation energies in metals. Differences between guests in one metal were off by 0.41 eV, or 148% of their measured size. Differences between metals' self-diffusion were off by 0.50 eV, or 54% of their measured size. Most guests' measurements are of the triple product, which includes segregation, and were compared with the route's top over the guest in the perfect crystal. The median of three of our higher-energy boundaries stood for a polycrystal. Each was taken in its easiest direction, though a real polycrystal needs the harder ones too.", "clean_boundary": {"method": "r²SCAN", "crystal": "hcp", "disorientation_deg": 84.76, "energy_J_m2": 0.379, "excess_volume_A": -0.05, "work_of_separation_J_m2": 3.67, "roomiest_hole_radius_A": 2.04, "roomiest_hole_radius_in_the_bulk_A": 2.05, "repeat_in_coincidence_cells": 1, "found_by": "A search of 16,466 trials on interatomic potentials, ranked by the learned PET-MAD, varied the grains' slide, the boundary's number of atoms and its repeat, at the crystal's composition. r²SCAN relaxed the lowest candidates, and this is the lowest of those that ended soundly, or the simplest that ties with it."}, "doubts": ["Some of these results are doubtful; see the notes after them."], "in_the_perfect_crystal": [{"defect": "the Ti vacancy", "searched": {"PET-MAD": {"starts": 5, "forms": 1, "paths": 2}, "r²SCAN": {"forms": 1, "paths": 1}}, "forms": [{"form": "A", "emptiest_Ti_site_before_it_was_emptied": {"neighbours_A": {"Ti": [2.87, 2.87, 2.87, 2.87, 2.87, 2.87, 2.94, 2.94, 2.94, 2.94, 2.94, 2.94]}, "next_atom_beyond_those_A": 4.11, "Voronoi_volume_A3": 17.3}, "nearest_atom_to_that_site_now_A": 2.83, "over_the_lowest_form_eV": {"r²SCAN": 0.0}}], "formation_energy_eV": {"r²SCAN": 2.34, "PBEsol": 2.16, "RPBE": 2.05}, "main_hops": [{"hop": 1, "between_forms": ["A", "A"], "atoms_that_move_A": [["Ti", 2.95]], "Ti_at_the_top": {"neighbours_A": {"Ti": [2.53, 2.76, 2.76, 2.91, 2.91, 2.93, 3.1, 3.11]}, "next_atom_beyond_those_A": 3.4, "Voronoi_volume_A3": 21.1, "moment_muB": 1.03}, "top_over_its_two_ends_eV": {"r²SCAN": [0.56, 0.56]}, "top_over_the_lowest_form_eV": {"r²SCAN": 0.56}}], "lowest_route_in_any_direction": {"hops_in_a_repeat": 1, "repeat_A": 2.94, "highest_hop": 1, "migration_barrier_eV": {"r²SCAN": 0.56, "PBEsol": 0.53, "RPBE": 0.62}}}, {"defect": "the Ti interstitial", "searched": {"PET-MAD": {"starts": 52, "forms": 7, "paths": 183}, "r²SCAN": {"forms": 7, "paths": 4, "further_tops_looked_at": 1}}, "forms": [{"form": "A", "Ti_atom_farthest_off_a_site": {"neighbours_A": {"Ti": [2.17, 2.17, 2.17]}, "next_atom_beyond_those_A": 2.9, "Voronoi_volume_A3": 13.5, "from_the_nearest_Ti_site_A": 1.69}, "host_atoms_well_off_their_sites": 1, "over_the_lowest_form_eV": {"r²SCAN": 0.0}}, {"form": "B", "Ti_atom_farthest_off_a_site": {"neighbours_A": {"Ti": [2.15, 2.34, 2.46]}, "next_atom_beyond_those_A": 2.78, "Voronoi_volume_A3": 14.9, "from_the_nearest_Ti_site_A": 1.36}, "host_atoms_well_off_their_sites": 2, "over_the_lowest_form_eV": {"r²SCAN": 0.23}}, {"form": "C", "Ti_atom_farthest_off_a_site": {"neighbours_A": {"Ti": [2.44, 2.44, 2.44, 2.44, 2.44, 2.44]}, "next_atom_beyond_those_A": 3.46, "Voronoi_volume_A3": 14.2, "from_the_nearest_Ti_site_A": 2.05}, "host_atoms_well_off_their_sites": 1, "over_the_lowest_form_eV": {"r²SCAN": 0.24}}, {"form": "D", "Ti_atom_farthest_off_a_site": {"neighbours_A": {"Ti": [2.26, 2.37, 2.46, 2.63, 2.63, 2.83, 2.96, 2.98, 2.98]}, "next_atom_beyond_those_A": 3.51, "Voronoi_volume_A3": 14.6, "from_the_nearest_Ti_site_A": 1.15}, "host_atoms_well_off_their_sites": 2, "over_the_lowest_form_eV": {"r²SCAN": 0.45}}, {"form": "E", "Ti_atom_farthest_off_a_site": {"neighbours_A": {"Ti": [2.02, 2.47, 2.47, 2.47]}, "next_atom_beyond_those_A": 3.04, "Voronoi_volume_A3": 14.7, "from_the_nearest_Ti_site_A": 1.01}, "host_atoms_well_off_their_sites": 2, "over_the_lowest_form_eV": {"r²SCAN": 0.45}}, {"form": "F", "Ti_atom_farthest_off_a_site": {"neighbours_A": {"Ti": [2.26, 2.26, 2.52, 2.52, 2.77, 2.77, 2.86, 2.86]}, "next_atom_beyond_those_A": 3.62, "Voronoi_volume_A3": 14.2, "from_the_nearest_Ti_site_A": 1.5}, "host_atoms_well_off_their_sites": 1, "over_the_lowest_form_eV": {"r²SCAN": 0.46}}, {"form": "G", "Ti_atom_farthest_off_a_site": {"neighbours_A": {"Ti": [2.29, 2.29, 2.49, 2.57, 2.74, 2.8, 2.84, 2.93]}, "next_atom_beyond_those_A": 3.5, "Voronoi_volume_A3": 14.6, "from_the_nearest_Ti_site_A": 1.28}, "host_atoms_well_off_their_sites": 2, "over_the_lowest_form_eV": {"r²SCAN": 0.48}}], "formation_energy_eV": {"r²SCAN": 2.49, "PBEsol": 2.37, "RPBE": 2.61}, "main_hops": [{"hop": 1, "between_forms": ["A", "B"], "atoms_that_move_A": [["Ti", 1.14]], "Ti_at_the_top": {"neighbours_A": {"Ti": [2.26, 2.39, 2.51, 2.65, 2.77, 2.83]}, "next_atom_beyond_those_A": 2.94, "Voronoi_volume_A3": 15.4, "moment_muB": 0.4}, "top_over_its_two_ends_eV": {"r²SCAN": [0.36, 0.13]}, "top_over_the_lowest_form_eV": {"r²SCAN": 0.36}}], "lowest_route_in_any_direction": {"hops_in_a_repeat": 2, "repeat_A": 2.94, "highest_hop": 1, "migration_barrier_eV": {"r²SCAN": 0.36, "PBEsol": 0.28, "RPBE": 0.31}}}], "at_the_boundary": [{"defect": "the Ti vacancy", "searched": {"PET-MAD": {"starts": 30, "forms": 7, "paths": 40}, "r²SCAN": {"forms": 6, "paths": 4, "further_tops_looked_at": 3}}, "forms": [{"form": "A", "emptiest_Ti_site_before_it_was_emptied": {"height_A": 0.0, "neighbours_A": {"Ti": [2.76, 2.76, 2.76, 2.76, 2.82, 2.82, 2.82, 2.82, 2.83, 2.94, 2.94]}, "next_atom_beyond_those_A": 3.71, "Voronoi_volume_A3": 16.3}, "nearest_atom_to_that_site_now_A": 2.53, "over_the_lowest_form_eV": {"r²SCAN": 0.0}}, {"form": "B", "emptiest_Ti_site_before_it_was_emptied": {"height_A": 3.18, "neighbours_A": {"Ti": [2.82, 2.82, 2.83, 2.83, 2.85, 2.85, 2.85, 2.92, 2.92, 2.94, 2.94, 3.21]}, "next_atom_beyond_those_A": 4.02, "Voronoi_volume_A3": 17.0}, "nearest_atom_to_that_site_now_A": 2.45, "over_the_lowest_form_eV": {"r²SCAN": 0.18}}, {"form": "C", "emptiest_Ti_site_before_it_was_emptied": {"height_A": 2.02, "neighbours_A": {"Ti": [2.76, 2.76, 2.81, 2.82, 2.82, 2.93, 2.93, 2.94, 2.94, 3.0, 3.0, 3.19]}, "next_atom_beyond_those_A": 3.81, "Voronoi_volume_A3": 17.2}, "nearest_atom_to_that_site_now_A": 2.3, "over_the_lowest_form_eV": {"r²SCAN": 0.38}}, {"form": "D", "emptiest_Ti_site_before_it_was_emptied": {"height_A": 1.41, "neighbours_A": {"Ti": [2.82, 2.82, 2.82, 2.83, 2.83, 2.9, 2.9, 2.92, 2.92, 2.94, 2.94, 3.19]}, "next_atom_beyond_those_A": 3.81, "Voronoi_volume_A3": 17.2}, "nearest_atom_to_that_site_now_A": 2.0, "host_atoms_well_off_their_sites": 2, "over_the_lowest_form_eV": {"r²SCAN": 0.4}}, {"form": "E", "emptiest_Ti_site_before_it_was_emptied": {"height_A": 3.63, "neighbours_A": {"Ti": [2.85, 2.87, 2.87, 2.9, 2.9, 2.93, 2.93, 2.94, 2.94, 2.94, 2.94, 2.96]}, "next_atom_beyond_those_A": 3.71, "Voronoi_volume_A3": 17.5}, "nearest_atom_to_that_site_now_A": 2.81, "over_the_lowest_form_eV": {"r²SCAN": 1.06}}, {"form": "F", "emptiest_Ti_site_before_it_was_emptied": {"height_A": 0.0, "neighbours_A": {"Ti": [2.83, 2.92, 2.92, 2.92, 2.92, 2.94, 2.94, 3.0, 3.0, 3.0, 3.0, 3.21, 3.21]}, "next_atom_beyond_those_A": 4.06, "Voronoi_volume_A3": 18.1}, "nearest_atom_to_that_site_now_A": 2.63, "over_the_lowest_form_eV": {"r²SCAN": 1.23}}], "formation_energy_eV": {"r²SCAN": 1.39, "PBEsol": 1.29, "RPBE": 1.25}, "main_hops": [{"hop": 1, "between_forms": ["A", "C"], "atoms_that_move_A": [["Ti", 2.08]], "Ti_at_the_top": {"height_A": 0.94, "neighbours_A": {"Ti": [2.62, 2.66, 2.7, 2.78, 2.96, 3.01, 3.06, 3.28, 3.3]}, "next_atom_beyond_those_A": 3.34, "Voronoi_volume_A3": 20.0, "moment_muB": 0.67}, "top_over_its_two_ends_eV": {"r²SCAN": [0.49, 0.11]}, "top_over_the_lowest_form_eV": {"r²SCAN": 0.49}}, {"hop": 2, "between_forms": ["A", "D"], "atoms_that_move_A": [["Ti", 1.87], ["Ti", 1.03]], "Ti_at_the_top": {"height_A": 0.81, "neighbours_A": {"Ti": [2.52, 2.69, 2.78, 2.82, 2.9, 3.01, 3.07, 3.1, 3.25]}, "next_atom_beyond_those_A": 3.35, "Voronoi_volume_A3": 19.8, "moment_muB": 0.65}, "top_over_its_two_ends_eV": {"r²SCAN": [0.54, 0.14]}, "top_over_the_lowest_form_eV": {"r²SCAN": 0.54}}, {"hop": 3, "between_forms": ["B", "C"], "atoms_that_move_A": [["Ti", 2.03]], "Ti_at_the_top": {"height_A": 2.54, "neighbours_A": {"Ti": [2.54, 2.74, 2.75, 2.81, 2.86, 3.11, 3.14, 3.14, 3.21]}, "next_atom_beyond_those_A": 3.36, "Voronoi_volume_A3": 20.0, "moment_muB": 0.74}, "top_over_its_two_ends_eV": {"r²SCAN": [0.47, 0.27]}, "top_over_the_lowest_form_eV": {"r²SCAN": 0.65}}, {"hop": 4, "between_forms": ["B", "D"], "atoms_that_move_A": [["Ti", 2.2]], "Ti_at_the_top": {"height_A": 2.49, "neighbours_A": {"Ti": [2.65, 2.66, 2.72, 2.75, 2.91, 3.03, 3.04, 3.27, 3.32]}, "next_atom_beyond_those_A": 3.35, "Voronoi_volume_A3": 19.9, "moment_muB": 0.64}, "top_over_its_two_ends_eV": {"r²SCAN": [0.48, 0.26]}, "top_over_the_lowest_form_eV": {"r²SCAN": 0.66}}], "lowest_route_along_[1-210]": {"hops_in_a_repeat": 2, "repeat_A": {"[1-210]": 2.94, "[10-1-1]": 0.0}, "highest_hop": 1, "migration_barrier_eV": {"r²SCAN": 0.49, "PBEsol": 0.45, "RPBE": 0.5}}, "lowest_route_along_[10-1-1]": {"hops_in_a_repeat": 4, "repeat_A": {"[1-210]": 5.87, "[10-1-1]": 6.88}, "highest_hop": 4, "migration_barrier_eV": {"r²SCAN": 0.66, "PBEsol": 0.59, "RPBE": 0.65}}}, {"defect": "the Ti interstitial", "searched": {"PET-MAD": {"starts": 88, "forms": 14, "paths": 1060}, "r²SCAN": {"forms": 9, "paths": 17, "further_tops_looked_at": 49}}, "forms": [{"form": "A", "Ti_atom_farthest_off_a_site": {"height_A": 1.09, "neighbours_A": {"Ti": [2.16, 2.43, 2.43]}, "next_atom_beyond_those_A": 2.76, "Voronoi_volume_A3": 14.7, "from_the_nearest_Ti_site_A": 1.55, "moment_muB": 0.0}, "host_atoms_well_off_their_sites": 1, "over_the_lowest_form_eV": {"r²SCAN": 0.0}}, {"form": "B", "Ti_atom_farthest_off_a_site": {"height_A": 1.11, "neighbours_A": {"Ti": [2.25, 2.47, 2.5, 2.7, 2.77, 2.8, 2.8, 2.91]}, "next_atom_beyond_those_A": 3.13, "Voronoi_volume_A3": 15.2, "from_the_nearest_Ti_site_A": 1.2, "moment_muB": 0.0}, "host_atoms_well_off_their_sites": 2, "over_the_lowest_form_eV": {"r²SCAN": 0.12}}, {"form": "C", "Ti_atom_farthest_off_a_site": {"height_A": 4.47, "neighbours_A": {"Ti": [2.17, 2.43, 2.43]}, "next_atom_beyond_those_A": 2.76, "Voronoi_volume_A3": 14.5, "from_the_nearest_Ti_site_A": 1.73, "moment_muB": -0.0}, "host_atoms_well_off_their_sites": 1, "over_the_lowest_form_eV": {"r²SCAN": 0.12}}, {"form": "D", "Ti_atom_farthest_off_a_site": {"height_A": 2.47, "neighbours_A": {"Ti": [2.17, 2.51, 2.51, 2.6]}, "next_atom_beyond_those_A": 2.97, "Voronoi_volume_A3": 15.3, "from_the_nearest_Ti_site_A": 1.55, "moment_muB": -0.21}, "host_atoms_well_off_their_sites": 1, "over_the_lowest_form_eV": {"r²SCAN": 0.12}}, {"form": "E", "Ti_atom_farthest_off_a_site": {"height_A": 2.42, "neighbours_A": {"Ti": [2.24, 2.53, 2.54, 2.61, 2.84, 2.89, 2.94, 2.98]}, "next_atom_beyond_those_A": 3.33, "Voronoi_volume_A3": 15.8, "from_the_nearest_Ti_site_A": 1.46, "moment_muB": -0.36}, "host_atoms_well_off_their_sites": 2, "over_the_lowest_form_eV": {"r²SCAN": 0.17}}, {"form": "F", "Ti_atom_farthest_off_a_site": {"height_A": 0.94, "neighbours_A": {"Ti": [2.15, 2.51, 2.51, 2.58]}, "next_atom_beyond_those_A": 3.0, "Voronoi_volume_A3": 15.4, "from_the_nearest_Ti_site_A": 1.25, "moment_muB": 0.27}, "host_atoms_well_off_their_sites": 2, "over_the_lowest_form_eV": {"r²SCAN": 0.2}}, {"form": "G", "Ti_atom_farthest_off_a_site": {"height_A": 2.29, "neighbours_A": {"Ti": [2.14, 2.44, 2.44]}, "next_atom_beyond_those_A": 2.76, "Voronoi_volume_A3": 14.8, "from_the_nearest_Ti_site_A": 1.25, "moment_muB": 0.0}, "host_atoms_well_off_their_sites": 2, "over_the_lowest_form_eV": {"r²SCAN": 0.23}}, {"form": "H", "Ti_atom_farthest_off_a_site": {"height_A": 0.58, "neighbours_A": {"Ti": [2.5, 2.5, 2.58, 2.67, 2.77, 2.92, 2.92, 2.96]}, "next_atom_beyond_those_A": 3.38, "Voronoi_volume_A3": 16.6, "from_the_nearest_Ti_site_A": 1.64, "moment_muB": 0.41}, "host_atoms_well_off_their_sites": 3, "over_the_lowest_form_eV": {"r²SCAN": 0.24}}], "formation_energy_eV": {"r²SCAN": 1.62, "PBEsol": 1.52, "RPBE": 1.7}, "main_hops": [{"hop": 1, "between_forms": ["B", "B"], "atoms_that_move_A": [["Ti", 0.59]], "Ti_at_the_top": {"height_A": 1.09, "neighbours_A": {"Ti": [2.36, 2.48, 2.6, 2.66, 2.76, 2.85, 2.87, 2.97]}, "next_atom_beyond_those_A": 3.13, "Voronoi_volume_A3": 15.9, "moment_muB": 0.04}, "top_over_its_two_ends_eV": {"r²SCAN": [0.05, 0.05]}, "top_over_the_lowest_form_eV": {"r²SCAN": 0.17}}, {"hop": 2, "between_forms": ["A", "B"], "atoms_that_move_A": [["Ti", 1.08]], "Ti_at_the_top": {"height_A": 1.15, "neighbours_A": {"Ti": [2.29, 2.36, 2.58, 2.61, 2.67, 2.88, 2.89]}, "next_atom_beyond_those_A": 2.91, "Voronoi_volume_A3": 15.0, "moment_muB": -0.02}, "top_over_its_two_ends_eV": {"r²SCAN": [0.23, 0.11]}, "top_over_the_lowest_form_eV": {"r²SCAN": 0.23}}, {"hop": 3, "between_forms": ["E", "D"], "atoms_that_move_A": [["Ti", 0.44]], "Ti_at_the_top": {"height_A": 4.55, "neighbours_A": {"Ti": [2.28, 2.47, 2.49, 2.66, 2.77, 2.84, 2.85, 2.91, 3.05]}, "next_atom_beyond_those_A": 3.61, "Voronoi_volume_A3": 15.3, "moment_muB": -0.0}, "top": "A saddle that converged only to 0.21 eV/Å.", "top_over_its_two_ends_eV": {"r²SCAN": [0.08, 0.13]}, "top_over_the_lowest_form_eV": {"r²SCAN": 0.25}}, {"hop": 4, "between_forms": ["A", "D"], "atoms_that_move_A": [["Ti", 1.57], ["Ti", 0.84], ["Ti", 0.8]], "Ti_at_the_top": {"height_A": 2.25, "neighbours_A": {"Ti": [2.35, 2.38, 2.55, 2.67, 2.72, 2.79, 2.82, 2.93]}, "next_atom_beyond_those_A": 3.25, "Voronoi_volume_A3": 15.2, "moment_muB": 0.02}, "top_over_its_two_ends_eV": {"r²SCAN": [0.33, 0.2]}, "top_over_the_lowest_form_eV": {"r²SCAN": 0.33}}, {"hop": 5, "between_forms": ["E", "G"], "atoms_that_move_A": [["Ti", 1.66]], "Ti_at_the_top": {"height_A": 2.21, "neighbours_A": {"Ti": [2.31, 2.38, 2.57, 2.63, 2.65, 2.88, 2.9]}, "next_atom_beyond_those_A": 2.96, "Voronoi_volume_A3": 15.1, "moment_muB": -0.01}, "top_over_its_two_ends_eV": {"r²SCAN": [0.24, 0.18]}, "top_over_the_lowest_form_eV": {"r²SCAN": 0.41}}, {"hop": 6, "between_forms": ["G", "A"], "atoms_that_move_A": [["Ti", 1.72], ["Ti", 1.62], ["Ti", 1.05], ["Ti", 0.81]], "Ti_at_the_top": {"height_A": 0.73, "neighbours_A": {"Ti": [2.35, 2.58, 2.58, 2.64, 2.85, 2.86, 2.86, 3.05, 3.06]}, "next_atom_beyond_those_A": 3.48, "Voronoi_volume_A3": 16.3, "moment_muB": 0.37}, "top_over_its_two_ends_eV": {"r²SCAN": [0.25, 0.47]}, "top_over_the_lowest_form_eV": {"r²SCAN": 0.47}}], "lowest_route_along_[1-210]": {"hops_in_a_repeat": 6, "repeat_A": {"[1-210]": 5.87, "[10-1-1]": 0.0}, "highest_hop": 2, "migration_barrier_eV": {"r²SCAN": 0.23, "PBEsol": 0.19, "RPBE": 0.17}}, "lowest_route_along_[10-1-1]": {"hops_in_a_repeat": 5, "repeat_A": {"[1-210]": 8.81, "[10-1-1]": 6.88}, "highest_hop": 6, "migration_barrier_eV": {"r²SCAN": 0.47, "PBEsol": 0.43, "RPBE": 0.45}}}], "result": {"in the perfect crystal": {"carried_in_r²SCAN_by": "the Ti interstitial", "activation_energy_eV": {"r²SCAN": 2.85, "PBEsol": 2.65, "RPBE": 2.68}}, "along [1-210]": {"carried_in_r²SCAN_by": "the Ti interstitial", "activation_energy_eV": {"r²SCAN": 1.85, "PBEsol": 1.71, "RPBE": 1.75}}, "along [10-1-1]": {"carried_in_r²SCAN_by": "the Ti vacancy", "activation_energy_eV": {"r²SCAN": 2.05, "PBEsol": 1.89, "RPBE": 1.91}}, "easiest_direction_less_the_perfect_crystal_eV": {"r²SCAN": -1.01, "PBEsol": -0.93, "RPBE": -0.93}, "agreement": "The methods agree on the sign. In r²SCAN, PBEsol and RPBE the activation energy is lower along the boundary. They span 0.08 eV, or 8% of the largest.", "log10_rates": {"about": "The common logarithm of (kT/h) exp(−E/kT), per second, with that activation energy as E. The prefactor is assumed, and entropies and correlation are left out, so it may be off by a few powers of ten.", "at_100_C": {"easiest direction": {"r²SCAN": -12.1, "PBEsol": -10.2, "RPBE": -10.7, "spread": 1.9}, "perfect crystal": {"r²SCAN": -25.6, "PBEsol": -22.9, "RPBE": -23.3, "spread": 2.7}}, "at_400_C": {"easiest direction": {"r²SCAN": -0.7, "PBEsol": 0.3, "RPBE": 0.0, "spread": 1.0}, "perfect crystal": {"r²SCAN": -8.2, "PBEsol": -6.7, "RPBE": -6.9, "spread": 1.5}}}}, "structures": {"of": "the Ti interstitial, at the boundary, relaxed in r²SCAN", "cell_A": [[5.8714, 6.8825, 0.0], [-5.8714, 6.8825, 0.0], [0.0, 0.0, 27.309]], "boundary_at_z_A": 13.65, "symbols": "Ti Ti Ti Ti Ti Ti Ti Ti Ti Ti Ti Ti Ti Ti Ti Ti Ti Ti Ti Ti Ti Ti Ti Ti Ti Ti Ti Ti Ti Ti Ti Ti Ti Ti Ti Ti Ti Ti Ti Ti Ti Ti Ti Ti Ti Ti Ti Ti Ti Ti Ti Ti Ti Ti Ti Ti Ti Ti Ti Ti Ti Ti Ti Ti Ti Ti Ti Ti Ti Ti Ti Ti Ti Ti Ti Ti Ti Ti Ti Ti Ti Ti Ti Ti Ti Ti Ti Ti Ti Ti Ti Ti Ti Ti Ti Ti Ti Ti Ti Ti Ti Ti Ti Ti Ti Ti Ti Ti Ti Ti Ti Ti Ti Ti Ti Ti Ti Ti Ti Ti Ti Ti Ti Ti Ti Ti Ti Ti Ti", "lowest_form_A": [[-2.94, 11.89, 0.0], [-2.94, 7.83, 0.0], [-1.47, 9.79, 1.41], [-1.47, 9.79, 25.9], [0.0, 5.01, 0.0], [0.0, 0.95, 0.0], [1.47, 2.91, 1.41], [1.47, 2.91, 25.9], [0.0, 11.89, 0.0], [0.0, 7.83, 0.0], [1.47, 9.79, 1.41], [1.47, 9.79, 25.9], [2.94, 11.89, 0.0], [2.94, 7.83, 0.0], [4.4, 9.79, 1.41], [4.4, 9.79, 25.9], [-1.47, 13.53, 2.0], [-2.94, 11.43, 3.16], [-2.94, 8.61, 3.59], [-1.47, 13.34, 4.8], [-1.47, 10.41, 5.36], [-2.95, 8.25, 6.53], [-2.96, 12.33, 7.0], [-1.47, 10.16, 8.17], [-1.47, 7.3, 8.76], [-2.97, 11.88, 9.91], [-2.95, 9.17, 10.44], [-1.47, 7.13, 11.63], [-1.47, 10.85, 12.22], [-2.86, 8.86, 13.69], [-2.89, 12.93, 13.61], [-1.47, 11.0, 15.12], [-1.47, 7.06, 15.75], [-2.95, 9.22, 16.81], [-2.95, 12.04, 17.41], [-1.47, 7.34, 18.55], [-1.47, 10.19, 19.08], [-2.92, 12.36, 20.28], [-2.93, 8.3, 20.82], [-1.47, 10.46, 21.93], [-1.47, 13.35, 22.52], [-2.93, 8.62, 23.72], [-2.93, 11.44, 24.15], [-1.47, 13.54, 25.31], [1.47, 6.64, 2.0], [-0.0, 4.54, 3.16], [-0.0, 1.72, 3.58], [1.45, 6.45, 4.78], [1.47, 3.54, 5.36], [0.03, 1.39, 6.5], [0.01, 5.45, 7.06], [1.49, 3.26, 8.16], [1.42, 0.39, 8.82], [-0.0, 5.19, 10.01], [-0.01, 2.4, 10.38], [1.38, 0.3, 11.66], [1.41, 3.99, 12.26], [0.3, 2.04, 14.13], [0.04, 6.04, 13.69], [1.56, 4.16, 15.17], [1.43, 0.18, 15.82], [-0.01, 2.37, 16.96], [-0.02, 5.18, 17.37], [1.49, 0.45, 18.59], [1.5, 3.32, 19.12], [0.0, 5.48, 20.27], [-0.01, 1.42, 20.79], [1.46, 3.58, 21.95], [1.46, 6.47, 22.51], [0.0, 1.74, 23.71], [0.0, 4.56, 24.16], [1.47, 6.66, 25.3], [1.47, 13.53, 2.0], [-0.0, 11.43, 3.16], [0.0, 8.61, 3.59], [1.48, 13.33, 4.78], [1.47, 10.43, 5.36], [0.01, 8.25, 6.53], [0.03, 12.33, 7.0], [1.45, 10.15, 8.16], [1.52, 7.27, 8.82], [0.03, 11.88, 9.91], [0.01, 9.17, 10.44], [1.56, 7.18, 11.65], [1.52, 10.88, 12.26], [-0.08, 8.86, 13.68], [-0.05, 12.93, 13.62], [1.38, 11.04, 15.17], [1.5, 7.06, 15.81], [0.01, 9.22, 16.81], [0.01, 12.04, 17.41], [1.44, 7.34, 18.59], [1.43, 10.2, 19.12], [-0.01, 12.36, 20.28], [-0.0, 8.3, 20.82], [1.48, 10.46, 21.95], [1.48, 13.36, 22.51], [-0.0, 8.62, 23.72], [-0.0, 11.44, 24.15], [1.46, 13.54, 25.3], [4.4, 13.53, 2.01], [2.94, 11.43, 3.16], [2.94, 8.6, 3.58], [4.4, 13.34, 4.81], [4.4, 10.44, 5.36], [2.91, 8.28, 6.5], [2.92, 12.34, 7.06], [4.4, 10.18, 8.18], [4.4, 7.26, 8.58], [2.94, 12.07, 10.01], [2.94, 9.28, 10.38], [4.41, 6.73, 11.14], [4.4, 11.07, 12.18], [2.64, 8.93, 14.13], [2.9, 12.92, 13.69], [4.4, 10.94, 15.06], [4.4, 7.17, 15.7], [2.94, 9.25, 16.96], [2.96, 12.06, 17.37], [4.4, 7.32, 18.52], [4.4, 10.19, 19.17], [2.93, 12.37, 20.27], [2.95, 8.3, 20.79], [4.4, 10.46, 21.96], [4.4, 13.35, 22.52], [2.93, 8.62, 23.71], [2.93, 11.45, 24.16], [4.4, 13.55, 25.3], [-1.47, 1.46, 12.57]], "top_of_the_easiest_route_A": [[-2.94, 11.89, 0.0], [-2.94, 7.83, 0.0], [-1.47, 9.79, 1.41], [-1.47, 9.79, 25.9], [0.0, 5.01, 0.0], [0.0, 0.95, 0.0], [1.47, 2.91, 1.41], [1.47, 2.91, 25.9], [0.0, 11.89, 0.0], [0.0, 7.83, 0.0], [1.47, 9.79, 1.41], [1.47, 9.79, 25.9], [2.94, 11.89, 0.0], [2.94, 7.83, 0.0], [4.4, 9.79, 1.41], [4.4, 9.79, 25.9], [-1.47, 13.53, 2.0], [-2.93, 11.44, 3.17], [-2.94, 8.62, 3.59], [-1.45, 13.34, 4.8], [-1.45, 10.43, 5.36], [-2.91, 8.27, 6.52], [-2.94, 12.34, 7.0], [-1.47, 10.17, 8.17], [-1.44, 7.32, 8.78], [-2.87, 11.9, 9.89], [-2.94, 9.19, 10.47], [-1.4, 7.18, 11.65], [-1.42, 10.85, 12.23], [-2.82, 8.83, 13.68], [-2.91, 13.0, 13.65], [-1.51, 10.99, 15.13], [-1.52, 7.08, 15.75], [-2.95, 9.25, 16.82], [-2.96, 12.04, 17.42], [-1.49, 7.32, 18.54], [-1.47, 10.17, 19.09], [-2.93, 12.34, 20.3], [-2.96, 8.3, 20.8], [-1.47, 10.45, 21.93], [-1.48, 13.35, 22.53], [-2.94, 8.62, 23.72], [-2.94, 11.44, 24.14], [-1.47, 13.54, 25.31], [1.47, 6.65, 2.0], [0.01, 4.55, 3.16], [0.0, 1.73, 3.58], [1.47, 6.46, 4.78], [1.48, 3.55, 5.38], [0.03, 1.39, 6.48], [0.02, 5.48, 7.03], [1.49, 3.3, 8.19], [1.46, 0.42, 8.79], [0.05, 5.16, 9.96], [-0.04, 2.38, 10.46], [1.5, 0.24, 11.59], [1.52, 4.08, 12.25], [0.27, 1.95, 13.87], [0.07, 6.11, 13.71], [1.51, 4.08, 15.14], [1.43, 0.25, 15.76], [-0.1, 2.4, 16.88], [-0.02, 5.16, 17.37], [1.47, 0.43, 18.55], [1.47, 3.29, 19.11], [-0.01, 5.46, 20.27], [-0.01, 1.41, 20.81], [1.44, 3.57, 21.94], [1.45, 6.47, 22.51], [0.0, 1.74, 23.72], [-0.0, 4.56, 24.17], [1.47, 6.66, 25.31], [1.47, 13.54, 2.0], [0.0, 11.44, 3.15], [-0.0, 8.62, 3.59], [1.49, 13.34, 4.79], [1.48, 10.44, 5.34], [0.03, 8.28, 6.52], [0.02, 12.35, 7.02], [1.45, 10.17, 8.12], [1.52, 7.27, 8.77], [0.12, 11.94, 9.97], [0.03, 9.23, 10.4], [1.53, 7.21, 11.59], [1.64, 10.8, 12.29], [0.03, 8.89, 13.68], [-0.01, 12.91, 13.56], [1.3, 11.11, 15.18], [1.53, 6.99, 15.9], [0.03, 9.2, 16.78], [-0.02, 12.01, 17.43], [1.41, 7.33, 18.64], [1.39, 10.21, 19.16], [-0.03, 12.36, 20.29], [-0.03, 8.29, 20.84], [1.48, 10.45, 21.96], [1.47, 13.34, 22.52], [-0.01, 8.62, 23.73], [-0.01, 11.44, 24.15], [1.46, 13.54, 25.31], [4.41, 13.54, 2.0], [2.95, 11.43, 3.14], [2.95, 8.61, 3.59], [4.4, 13.34, 4.8], [4.41, 10.45, 5.35], [2.94, 8.3, 6.51], [2.94, 12.35, 7.06], [4.49, 10.19, 8.14], [4.44, 7.3, 8.63], [2.99, 12.09, 10.0], [2.99, 9.29, 10.21], [4.37, 6.7, 11.28], [4.52, 11.17, 12.17], [2.69, 8.96, 14.48], [2.88, 12.9, 13.7], [4.51, 10.98, 15.03], [4.46, 7.13, 15.72], [2.9, 9.21, 17.1], [2.98, 12.03, 17.33], [4.42, 7.32, 18.54], [4.4, 10.19, 19.2], [2.92, 12.37, 20.25], [2.94, 8.29, 20.79], [4.38, 10.44, 21.98], [4.39, 13.34, 22.51], [2.92, 8.62, 23.71], [2.92, 11.44, 24.17], [4.4, 13.54, 25.31], [-1.94, 1.7, 12.51]]}, "notes_on_the_results": {"doubts": ["For the Ti vacancy, at the boundary: in r²SCAN, the cell without the defect is magnetic, which may be an artefact.", "For the Ti vacancy, at the boundary: the final single point at its highest point along [1-210] is magnetic, which lowers it by 0.06 eV in r²SCAN, and it wasn't relaxed in that state.", "For the Ti vacancy, at the boundary: the final single point at its highest point along [10-1-1] is magnetic, which lowers it by 0.06 eV in r²SCAN, and it wasn't relaxed in that state.", "For the Ti interstitial, at the boundary: in r²SCAN, the cell without the defect is magnetic, which may be an artefact.", "For the Ti vacancy, in the perfect crystal: the final single point at its highest point in any direction is magnetic, which lowers it by 0.09 eV in r²SCAN, and it wasn't relaxed in that state."]}, "run_times": ["search for forms and paths on the learned potential PET-MAD, 2 runs (127 to 129 atoms): 690 to 2,727 s each on 16 vCPUs (AMD EPYC).", "r²SCAN relaxations of forms, paths and saddles in the DFT code, 62 runs (95 to 129 atoms): 202 to 3,181 s each on 8 vCPUs (AMD EPYC, Intel Xeon).", "search for forms and paths on the learned potential PET-MAD, 23 runs (95 to 129 atoms): 2 to 1,696 s each on 8 vCPUs (AMD EPYC, Intel Xeon).", "r²SCAN single point, with a search for lower electronic states, in the DFT code, 11 runs (127 to 128 atoms): 124 to 234 s each on one H200.", "PBEsol stresses of the perfect crystal, for its lattice, in the DFT code (2 atoms): 13 s on 16 vCPUs (AMD EPYC).", "PBEsol single point, with a search for lower electronic states, in the DFT code, 5 runs (127 to 128 atoms): 21 to 26 s each on one H200.", "RPBE stresses of the perfect crystal, for its lattice, in the DFT code (2 atoms): 15 s on 16 vCPUs (AMD EPYC).", "RPBE single point, with a search for lower electronic states, in the DFT code, 5 runs (127 to 128 atoms): 25 to 31 s each on one H200.", "r²SCAN single point, with a search for lower electronic states, in the DFT code, 12 runs (129 atoms): 3,484 to 14,462 s each on 16 vCPUs (AMD EPYC, Intel Xeon, Intel Xeon 6975P-C).", "r²SCAN single point, with a search for lower electronic states, in the DFT code, in which at least one calculation stopped for want of memory (129 atoms): 2,880 s on 16 vCPUs (AMD EPYC).", "r²SCAN single point, with a search for lower electronic states, in the DFT code, 2 runs (129 atoms): 158 to 164 s each on one H100.", "PBEsol single point, with a search for lower electronic states, in the DFT code, 2 runs (129 atoms): 558 to 789 s each on 16 vCPUs (AMD EPYC 9755, Intel Xeon).", "PBEsol single point, with a search for lower electronic states, in the DFT code (129 atoms): 22 s on one H100.", "RPBE single point, with a search for lower electronic states, in the DFT code, 3 runs (129 atoms): 681 to 1,182 s each on 16 vCPUs (Intel Xeon).", "r²SCAN single point, with a search for lower electronic states, in the DFT code, 11 runs (95 to 97 atoms): 646 to 3,050 s each on 8 vCPUs (AMD EPYC).", "PBEsol single point, with a search for lower electronic states, in the DFT code, 5 runs (95 to 97 atoms): 270 to 423 s each on 8 vCPUs (AMD EPYC).", "RPBE single point, with a search for lower electronic states, in the DFT code, 5 runs (95 to 97 atoms): 288 to 485 s each on 8 vCPUs (AMD EPYC)."]}